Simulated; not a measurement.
{"property": "local vibrational modes of a defect", "host": "monoclinic ZrO₂", "formula": "ZrO2", "defect": "S on a site of O", "symbol": "S_O", "charge": "0", "space_group_of_the_host": "P2_1/c", "series": ["Local modes of an atom on a site of O in monoclinic ZrO₂", "Local modes of S_O in monoclinic ZrO₂, by charge", "Local modes of S_O(0) across hosts"], "method": "Every value is calculated by DFT, and not measured, in the plane-wave PAW program VASP 6.6.1, and is in the meta-GGA r²SCAN unless it's under another method's name. The cell has 72 sites, on the lattice of r²SCAN in our DFT code, with one mean-value k-point, a cutoff of 500 eV and the PAW files O_GW_new, S_GW and Zr_sv_GW. Each run began with a rough one in PBEsol. The form and spin that it starts from were the lowest at this charge in HSE06, in a search of many sites, shapes and spins in our DFT code, in which this charge is stable for some Fermi levels. That leaves out states whose carrier spreads into the host's bands. Such a search misses a lower form in about 4% of cases. r²SCAN relaxed that start, and moved the light atom (S#1) by ±0.02 Å along three axes. The other force constants began as the perfect supercell's in r²SCAN, with guessed springs for new bonds. Those that a local mode needs were then calculated, by further moves along it, until at least 95% of it lay along calculated moves. That analysis is by our own code. To compare methods, the screened hybrid HSE06 and the GGAs PBEsol and RPBE were each set to relax the defect in that cell, and to move one light atom there along its stiffest axis. All keep that one lattice. Each method's own would change its values. There is no dispersion term, spin–orbit coupling, temperature or zero-point expansion of the lattice.", "lab_check": "For modes of heavier atoms, r²SCAN passed a check against 45 measured lines in semiconductors, with none in an oxide. It found no mode for one. Its harmonic values of the rest were 2.0% off on average and 9% at worst, and its changes between defects in one host were 8% off, with the right sign in 269 of the 270 that were over 3%. HSE06 was about 2% off, and PBEsol and RPBE 3 to 4% too low. Over both H and heavier atoms, 45 isotope shifts were 4.6% off. Most of the measured lines were read in abstracts, reviews and tables, and no mode in a gap of the host's bands was among them.", "known_error": "In 95 defects in oxides, nitrides and other crystals with wide gaps, a cell of about twice this size changed local modes by 0.5% on average and 2.6% at most, but for one that relaxed otherwise. A 2×2×2 k-mesh changed those of about 120 defects by 0.2% on average and 3% at most. Harder PAW files at 950 eV changed 115 defects' modes by 0.5% on average and 7% at most. Moving every atom changed three defects' by at most 0.2%. A mode near a band's edge can count as local in one cell and not in another, and one can be missed if it's weakly localised, above all in a gap, or if it lies mostly on a displaced neighbour. Under 1,000 cm⁻¹ HSE06's values, which come from its forces, are now and then rough. ", "definitions": "A local mode here lies outside the perfect crystal's phonon bands (over 1% above their top, or in a gap and 2.5% clear of them), and has at least 30% of its kinetic energy on the light atoms and their neighbours. The defect's other atoms may have modes of their own, which are given apart, and only where they were calculated and lie over 2% above the bands. The point group is that of the atoms within about 3 Å of the defect, to 0.05 Å. Modes that it makes degenerate are given as one, at their mean, since the cell's shape and its k-points can split them, and can lower the point group too. Wavenumbers are harmonic unless they're called anharmonic, and are for each element's commonest isotope. Whether a mode shows in infrared absorption or Raman scattering isn't calculated. A light atom's force constants and own wavenumbers are with every other atom held, along its three principal axes, and aren't lines of a spectrum. Its quartiles are those of the wavenumbers among which its kinetic energy along that axis is shared once all atoms move. Inside the host's bands these are rough, since they rest mostly on the perfect crystal's force constants, and are no sharp lines. A small v is a vacancy.", "notes": ["In its shape's description a list of an atom's neighbours stops at twelve, so more can lie within its range of lengths."], "structure_in_r²SCAN": {"shape": "One S lies 0.78 Å from a 3-fold site of O, with 4 Zr at 2.40 to 2.99 Å and 8 O at 2.70 to 3.04 Å.", "point_group": "C1", "atoms_Å": {"S#1": "0.000 0.000 0.000", "Zr#2": "1.040 2.152 -0.203", "Zr#3": "-2.262 -0.774 0.280", "Zr#4": "0.474 -0.281 2.535", "O#5": "-1.067 -2.464 -0.301", "O#6": "2.046 0.928 1.538", "O#7": "0.320 1.557 -2.299", "O#8": "1.593 -1.881 1.349", "O#9": "-1.319 -1.269 2.208", "O#10": "2.567 0.869 -1.140", "O#11": "2.016 -1.728 -1.329", "Zr#12": "1.287 -0.219 -2.689"}, "largest_force_left_eV/Å": 0.003}, "electrons_in_r²SCAN": {"net_spin_μB": 0, "least_gap_within_one_spin_at_the_k_point_eV": 3.54, "energies_of_other_net_spins_above_it_unrelaxed_eV": {"2 μB": 3.69}}, "top_of_the_host's_phonon_bands_in_r²SCAN": "806 cm⁻¹, from the force constants of a perfect cell of 144 sites. Those lack the long-range field of the longest longitudinal optical waves, which may lie higher, or in a gap. Without that field a gap among the optical bands can also close, and a mode in it then isn't listed.", "local_modes": "In r²SCAN none was found about S#1, whose motion is shared among the host's own modes, or only weakly localised.", "light_atoms_in_r²SCAN": [{"atom": "S#1", "neighbours_Å": {"Zr#2": 2.399, "Zr#3": 2.407, "Zr#4": 2.594, "O#5": 2.702, "O#6": 2.722, "O#7": 2.795, "O#8": 2.81, "O#9": 2.869, "O#10": 2.94, "O#11": 2.969, "Zr#12": 2.989}, "principal_axes": [{"axis": "-0.72 -0.68 0.12", "force_constant_eV/Å²": 27.7, "own_wavenumber_cm⁻¹": 485, "quartiles_cm⁻¹": [440, 480, 540]}, {"axis": "-0.57 0.48 -0.67", "force_constant_eV/Å²": 11.1, "own_wavenumber_cm⁻¹": 307, "quartiles_cm⁻¹": [220, 280, 330]}, {"axis": "-0.40 0.55 0.73", "force_constant_eV/Å²": 6.69, "own_wavenumber_cm⁻¹": 238, "quartiles_cm⁻¹": [150, 190, 240]}]}], "own_wavenumber_of_S#1_along_its_stiffest_axis": {"by_method_cm⁻¹": {"r²SCAN": 485, "HSE06": 489, "PBEsol": 470, "RPBE": 473}, "methods'_range_as_%_of_their_mean": 4.0}, "bonds_by_method_Å": {"mean from S#1 to Zr#2 and Zr#3": {"r²SCAN": 2.403, "HSE06": 2.399, "PBEsol": 2.405, "RPBE": 2.406}}, "host_crystal": {"primitive_cell_Å": ["5.1534 0.0000 -0.0098", "0.0000 5.2249 0.0000", "-0.8617 0.0000 5.2606"], "supercell_matrices": {"72 sites": [[-1, 1, 1], [-1, -1, 1], [1, 0, 2]]}}, "run_times": ["r²SCAN relaxation, force constants and local modes, in VASP, in the small cell (72 atoms): 1,144 s on 16 vCPUs (Intel Xeon).", "HSE06 relaxation and displacements, in VASP, in the small cell (72 atoms): 2,638 s on 32 vCPUs (AMD EPYC).", "PBEsol relaxation and displacements, in VASP, in the small cell (72 atoms): 272 s on 16 vCPUs (Intel Xeon).", "RPBE relaxation and displacements, in VASP, in the small cell (72 atoms): 659 s on 16 vCPUs (AMD EPYC).", "r²SCAN single point at another spin, in VASP, in the small cell (72 atoms): 384 s on 16 vCPUs (AMD EPYC)."]}